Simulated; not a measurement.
{"series": "Adsorption of the methylaluminium chlorides on Ge(100)-(2×1), with one Cl on each dimer atom, beyond DFT", "what_changes": "the number of Cl", "about": "These values are gathered from the members' own records, and the series may have further members that aren't given here. A pair of members is compared in the methods that have both. The methods disagree on it if two put it in opposite orders, each by more than any stated margin, and it's otherwise too close to tell if one is within that margin. Signs are counted likewise. A percentage is null where the mean size is within the margin. Agreement between methods doesn't show that they're right.", "quantities": [{"quantity": "adsorption energy, in eV", "methods_and_checks": ["Plane-wave PAW DFT, with one adsorbate in a periodic slab's cell. A learned potential proposed the poses, r²SCAN+rVV10 relaxed the best, and the other functionals took its lowest structure, which they relaxed again on metals and left as it was elsewhere, so another form may be lower in them. Each value is for the lowest structure found in which the adsorbate stays whole, counted from the clean slab and the free adsorbate, and is negative for binding. A member that reacted in every start, or in effect in its lowest structure, is missing. Reactions weren't searched for and no barrier was calculated, so a member with no remark on a lower product may be only metastable too. Members can also differ in their cell, as each one's coverage shows, and unlike surfaces in their slab's thickness and in how fully they're ended. The methods beyond DFT are single points on r²SCAN+rVV10's structures. The RPA takes the whole slab and PBEsol's orbitals, and rSE adds renormalised single excitations. A CCSD(T)-corrected value is RPA+rSE's on the slab, or failing that r²SCAN+rVV10's, plus CCSD(T)'s difference from it on a capped cluster."], "members": [{"member": "AlMe3", "note": "0.8 per nm²; Al partly bonded to the surface's Cl at 2.81 Å; counted from the monomer, though its vapour can be largely dimers; the search also met a lower product of a reaction, at -1.80 eV in r²SCAN+rVV10; in r²SCAN+rVV10 its class is unchecked against measurements; in RPA+rSE its class is unchecked against measurements", "RPA+rSE": -0.41, "RPA": -0.28, "r²SCAN+rVV10": -0.4, "rev-vdW-DF2": -0.35, "RPBE-D3": -0.31, "HSE06-D3": -0.44, "ωB97M-V": -0.41}, {"member": "AlMe2Cl", "note": "0.8 per nm²; Al bonded to the surface's Cl at 2.50 Å, reaching below the outermost atoms; counted from the monomer, though its vapour can be largely dimers; the search also met a lower product of a reaction, at -1.65 eV in r²SCAN+rVV10; in r²SCAN+rVV10 its class is unchecked against measurements; in RPA+rSE its class is unchecked against measurements", "RPA+rSE": -0.71, "RPA": -0.46, "r²SCAN+rVV10": -0.57, "rev-vdW-DF2": -0.48, "RPBE-D3": -0.24, "HSE06-D3": -0.69, "ωB97M-V": -0.71}, {"member": "AlCl3", "note": "0.8 per nm²; Al bonded to the surface's Cl at 2.53 Å, reaching below the outermost atoms; counted from the monomer, though its vapour can be largely dimers; in r²SCAN+rVV10 its class is unchecked against measurements; in RPA+rSE its class is unchecked against measurements", "RPA+rSE": -1.0, "RPA": -0.67, "r²SCAN+rVV10": -0.83, "rev-vdW-DF2": -0.68, "RPBE-D3": -0.38, "HSE06-D3": -0.98, "ωB97M-V": -1.05}], "agreement": {"margin": 0.05, "all methods": {"on_each_member's_sign": {"agree": 3, "disagree": 0}, "on_each_pair's_order": {"agree": 2, "disagree": 1}}, "RPA against RPA+rSE": {"on_each_member's_sign": {"agree": 3, "disagree": 0}, "on_each_pair's_order": {"agree": 3, "disagree": 0}, "mean_difference": 0.237, "mean_absolute_difference_as_percent_of_the_mean_size": 33.5, "mean_absolute_difference_in_changes_between_members_as_percent_of_their_mean_size": 33.9}, "r²SCAN+rVV10 against RPA+rSE": {"on_each_member's_sign": {"agree": 3, "disagree": 0}, "on_each_pair's_order": {"agree": 3, "disagree": 0}, "mean_difference": 0.107, "mean_absolute_difference_as_percent_of_the_mean_size": 15.1, "mean_absolute_difference_in_changes_between_members_as_percent_of_their_mean_size": 27.1}, "rev-vdW-DF2 against RPA+rSE": {"on_each_member's_sign": {"agree": 3, "disagree": 0}, "on_each_pair's_order": {"agree": 3, "disagree": 0}, "mean_difference": 0.203, "mean_absolute_difference_as_percent_of_the_mean_size": 28.8, "mean_absolute_difference_in_changes_between_members_as_percent_of_their_mean_size": 44.1}, "RPBE-D3 against RPA+rSE": {"on_each_member's_sign": {"agree": 3, "disagree": 0}, "on_each_pair's_order": {"agree": 2, "disagree": 1}, "mean_difference": 0.397, "mean_absolute_difference_as_percent_of_the_mean_size": 56.1, "mean_absolute_difference_in_changes_between_members_as_percent_of_their_mean_size": 88.1}, "HSE06-D3 against RPA+rSE": {"on_each_member's_sign": {"agree": 3, "disagree": 0}, "on_each_pair's_order": {"agree": 3, "disagree": 0}, "mean_difference": 0.00333, "mean_absolute_difference_as_percent_of_the_mean_size": 3.3, "mean_absolute_difference_in_changes_between_members_as_percent_of_their_mean_size": 8.5}, "ωB97M-V against RPA+rSE": {"on_each_member's_sign": {"agree": 3, "disagree": 0}, "on_each_pair's_order": {"agree": 3, "disagree": 0}, "mean_difference": -0.0167, "mean_absolute_difference_as_percent_of_the_mean_size": 2.4, "mean_absolute_difference_in_changes_between_members_as_percent_of_their_mean_size": 8.5}}}]}